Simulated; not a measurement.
{"material": "P4₂/mnm MgF₂(110) on P6₃/mmc InGaO₃(0001)", "family": "junctions of semiconductors and insulators", "design": {"substrate": "InGaO3", "film": "MgF2", "fit": 1}, "method": "One abrupt interface between two stoichiometric slabs in vacuum, at 0 K, with the film strained to the substrate. Indices are on the axes of each space group's standard setting. Each crystal was relaxed beforehand in r²SCAN+rVV10 in VASP. The learned potential PET-MAD ranked its faces and endings, and with D3 chose the arrangement, and but for magnetic metals and some other magnets set the film's thinning and inner displacements and each slab's far face, which DFT holds as they are. r²SCAN+rVV10 in our DFT code (PAW, 480 eV, dipole correction) relaxed up to 6 Å on each side of the interface, and the same atoms of each slab alone, for up to three pairs of endings. The values are those of the pair with the highest work of separation less the cost of its two cuts, which is the potential's less what the bare slabs gain in DFT. Band edges are those of the unstrained bulk crystals in HSE06, plus any spin–orbit shift from r²SCAN in VASP, lined up by the atoms' potentials in each slab's middle, and followed to the interface along any field there.", "check_against_measurements": {"summary": "The valence offsets were compared with published measurements on 103 pairs, whatever face was measured, and the conduction offsets on 40, many of them derived from measured gaps. They were 0.91 and 0.93 eV off (root mean square). Half of the valence offsets were within 0.38 eV, but 19 missed by over 1 eV, and the worst by 3.9 eV. Sorted afterwards, those with a face that is said to be made neutral by a partly filled plane, or with a warning of a field, did no better than predicting no change, and those with a gap of over 6 eV were about 1.2 eV off. The work and the dipole are unchecked. About a fifth of the library was added after this comparison: most of its magnets, ordered alloys and semimetals, every crystal of over 24 atoms, and those with Pr, Nd or a noble gas.", "properties": {"valence offset": {"bar": "missed, with a mean error in a change of 0.92 eV, against a bar of 0.35 and 1.76 for predicting no change", "least_change_taken_as_resolved": "0.95 eV"}, "conduction offset": {"bar": "missed, with a mean error in a change of 0.70 eV, against a bar of 0.35 and 1.42 for predicting no change", "least_change_taken_as_resolved": "0.95 eV"}}}, "warnings": ["Nothing tests how far the two crystals would react in time, or whether this interface could be grown. Other faces, endings or oxygen contents can give very different values."], "caution": "Some of these results are doubtful; see the notes after them.", "substrate": {"formula": "InGaO3", "space_group": "P6_3/mmc", "lattice_lengths_A": [3.322, 3.322, 12.027], "face": "(0001)", "cells_in_the_ending": 2, "outer_planes_before_relaxing": "GaO, O₂ at 2.0 Å", "on_the_relaxed_bare_face": "each element's outermost atom lies at a depth of 0.0 Å for O, 0.7 Å for Ga and 3.5 Å for In", "hse06_gap_eV": 3.3, "r2scan_rvv10_gap_without_spin_orbit_coupling_eV": 2.19, "spin_orbit_coupling_included": true, "bare_ionisation_energy_eV": 8.01, "bare_electron_affinity_eV": 4.71}, "film": {"formula": "MgF2", "space_group": "P4_2/mnm", "lattice_lengths_A": [4.586, 4.586, 3.027], "face": "(110)", "cells_in_the_ending": 1, "outer_planes_before_relaxing": "F, Mg₂F₂ at 1.3 Å, F at 2.6 Å", "on_the_relaxed_bare_face": "each element's outermost atom lies at a depth of 0.0 Å for F and 1.2 Å for Mg", "note": "The lattice lengths are the unstrained crystal's, and the bare levels the strained film's.", "hse06_gap_eV": 9.63, "r2scan_rvv10_gap_without_spin_orbit_coupling_eV": 8.14, "spin_orbit_coupling_included": false, "bare_ionisation_energy_eV": 11.69, "bare_electron_affinity_eV": 2.06}, "fit": "2 cells of MgF₂(110) on 4 of InGaO₃(0001), with [001] along [01-10], in 38.2 Å² and 132 atoms; the film is strained by +2.4% and −5.0% in the plane and +1.5% along its normal", "values": {"valence_offset_eV": -2.16, "conduction_offset_eV": 4.18, "work_of_separation_J_per_m2": 0.49, "shortest_distance_across_A": 1.96, "interface_dipole_eV": 1.53, "alignment": "straddling (type I), with the lower conduction edge in InGaO₃ and the higher valence edge in InGaO₃"}, "standard_errors": {}, "definitions": {"valence_offset_eV": "The film's valence edge less the substrate's.", "conduction_offset_eV": "The film's conduction edge less the substrate's.", "work_of_separation_J_per_m2": "The energy to part the interface into two relaxed slabs, with the film still strained.", "shortest_distance_across_A": "The shortest distance between an atom of the substrate and one of the film.", "interface_dipole_eV": "How far joining raises the film's levels against the substrate's, from where a common vacuum level puts them."}, "search": ["the learned potential PET-MAD, with D3's dispersion, relaxed 32 placings, and has a work of separation of 0.53 J/m² for this one", "InGaO₃(0001) is made neutral by a partly filled outer plane, and ends, before relaxing and in 2 cells of its face, in GaO, O₂ at 2.0 Å", "MgF₂ ends, before relaxing and in one cell of its face, in F, Mg₂F₂ at 1.3 Å, F at 2.6 Å"], "other_endings": [], "bonding": "shortest distance across 1.96 Å (F–Ga, the film's atom first); contacts within 1.17 times their covalent radii and 0.7 Å of both atoms' shortest: F–Ga 2.6 per nm² at 1.96 Å, Mg–O 2.6 per nm² at 2.18 Å", "structure": {"cell_A": [[-4.982, -2.877, 0.0], [3.322, -5.753, 0.0], [0.0, 0.0, 53.76]], "symbols": "Ga O O O In In O O Ga O Ga O O O In In O O Ga O Ga O O O In In O O O Ga Ga O O O In In O O Ga O Ga O O O In In O O Ga O Ga O O O In In O O O Ga F Mg Mg F F F F Mg Mg F F F F Mg Mg F F F F Mg Mg F F F F Mg Mg F F F F Mg Mg F F F F Mg Mg F F F F Mg Mg F F F F Mg Mg F F F F Mg Mg F F F F Mg Mg F F F F Mg Mg F F F", "substrate_atoms": 60, "positions_from_the_learned_potential_A": [[-1.29, -4.58, 7.85], [-2.06, -3.11, 7.15], [-0.04, -1.94, 9.72], [-1.62, -4.77, 9.64], [1.62, -2.9, 10.67], [-1.63, -2.86, 10.83], [1.65, -6.72, 11.84], [-3.31, -3.83, 11.76], [-1.66, -0.96, 13.75], [1.66, -2.88, 13.75], [-3.32, -3.84, 13.75], [-1.66, -2.88, 13.75], [-1.66, -0.96, 15.71], [-3.32, -3.84, 15.71], [1.66, -2.88, 16.76], [-1.66, -2.88, 16.76], [-0.0, -1.92, 17.81], [-1.66, -4.79, 17.81], [-0.0, -1.92, 19.77], [1.66, -2.88, 19.77], [-1.66, -4.79, 19.77], [-1.66, -2.88, 19.77], [-0.02, -1.93, 21.68], [-1.56, -4.77, 21.79], [-3.3, -5.75, 22.6], [-1.66, -2.83, 22.9], [1.61, -6.63, 23.75], [-3.3, -3.94, 23.79], [-3.12, -5.84, 26.34], [0.76, -1.94, 25.23], [-2.95, -1.71, 7.85], [-0.4, -5.99, 7.15], [1.62, -4.82, 9.72], [0.04, -7.65, 9.64], [3.28, -5.78, 10.67], [0.03, -5.73, 10.83], [-0.01, -3.84, 11.84], [-1.65, -6.7, 11.76], [-0.0, -3.84, 13.75], [0.0, 0.0, 13.75], [-1.66, -6.71, 13.75], [-0.0, -5.75, 13.75], [-0.0, -3.84, 15.71], [-1.66, -6.71, 15.71], [0.0, 0.0, 16.76], [-0.0, -5.75, 16.76], [1.66, -4.79, 17.81], [-0.0, -7.67, 17.81], [1.66, -4.79, 19.77], [0.0, 0.0, 19.77], [-0.0, -7.67, 19.77], [-0.0, -5.75, 19.77], [1.63, -4.77, 21.71], [-3.36, -1.95, 21.74], [-0.03, -0.04, 22.74], [-0.0, -5.8, 22.8], [0.1, -3.36, 24.06], [-1.71, -6.79, 23.94], [-0.04, -0.46, 25.86], [-2.17, -7.35, 25.7], [-0.51, -3.55, 46.61], [1.15, -6.43, 45.15], [-1.75, -4.27, 45.41], [-2.78, -2.49, 45.37], [-0.73, -6.05, 45.38], [-0.51, -3.55, 43.99], [1.15, -6.43, 43.24], [-0.51, -3.55, 42.0], [-0.09, -7.15, 41.92], [-1.09, -5.42, 41.96], [-2.42, -3.12, 41.97], [1.15, -6.43, 40.63], [-0.51, -3.55, 39.97], [1.15, -6.43, 38.65], [-1.75, -4.27, 38.65], [-2.75, -2.54, 38.66], [-0.76, -6.0, 38.65], [-0.51, -3.55, 37.34], [1.15, -6.43, 36.68], [-0.51, -3.55, 35.36], [-0.09, -7.15, 35.36], [-1.09, -5.42, 35.36], [-2.42, -3.12, 35.36], [1.15, -6.43, 34.05], [-0.51, -3.55, 33.38], [1.16, -6.43, 32.06], [-1.78, -4.27, 32.06], [-2.76, -2.53, 32.12], [-0.75, -5.99, 32.0], [-0.59, -3.43, 30.81], [1.27, -6.57, 30.08], [-0.55, -3.53, 28.93], [-0.03, -7.13, 28.75], [-1.08, -5.36, 28.84], [-2.42, -3.22, 28.42], [1.08, -6.29, 27.48], [-3.0, -4.98, 46.61], [-1.34, -7.87, 45.15], [0.74, -2.83, 45.41], [-0.29, -1.05, 45.37], [1.76, -4.61, 45.38], [-3.0, -4.99, 43.99], [-1.34, -7.86, 43.24], [-3.0, -4.99, 42.0], [2.4, -5.71, 41.92], [1.4, -3.99, 41.96], [0.07, -1.68, 41.97], [-1.34, -7.86, 40.63], [-3.0, -4.99, 39.97], [-1.34, -7.87, 38.65], [0.74, -2.83, 38.65], [-0.26, -1.1, 38.66], [1.74, -4.56, 38.65], [-3.0, -4.99, 37.34], [-1.34, -7.87, 36.68], [-3.0, -4.99, 35.36], [2.4, -5.71, 35.36], [1.4, -3.98, 35.36], [0.07, -1.68, 35.36], [-1.34, -7.86, 34.05], [-3.0, -4.99, 33.38], [-1.34, -7.86, 32.03], [0.75, -2.81, 32.05], [-0.25, -1.09, 32.12], [1.73, -4.56, 32.02], [-3.03, -4.93, 30.71], [-1.26, -7.97, 30.04], [-2.96, -5.17, 28.34], [2.43, -5.75, 28.69], [1.33, -4.03, 28.91], [0.11, -1.76, 28.51], [-1.5, -7.4, 27.56]], "relaxed_positions_A": [[-1.29, -4.58, 7.85], [-2.06, -3.11, 7.15], [-0.04, -1.94, 9.72], [-1.62, -4.77, 9.64], [1.62, -2.9, 10.67], [-1.63, -2.86, 10.83], [1.65, -6.72, 11.84], [-3.31, -3.83, 11.76], [-1.66, -0.96, 13.75], [1.66, -2.88, 13.75], [-3.32, -3.84, 13.75], [-1.66, -2.88, 13.75], [-1.66, -0.96, 15.71], [-3.32, -3.84, 15.71], [1.66, -2.88, 16.76], [-1.66, -2.88, 16.76], [0.0, -1.92, 17.81], [-1.66, -4.79, 17.81], [0.0, -1.92, 19.77], [1.66, -2.88, 19.77], [-1.66, -4.79, 19.77], [-1.66, -2.88, 19.77], [-0.02, -1.93, 21.68], [-1.56, -4.77, 21.78], [-3.3, -5.76, 22.59], [-1.66, -2.83, 22.89], [1.59, -6.65, 23.74], [-3.29, -3.95, 23.77], [-3.12, -5.83, 26.34], [0.78, -1.94, 25.23], [-2.95, -1.71, 7.85], [-0.4, -5.99, 7.15], [1.62, -4.82, 9.72], [0.04, -7.65, 9.64], [3.28, -5.78, 10.67], [0.03, -5.73, 10.83], [-0.01, -3.84, 11.84], [-1.65, -6.7, 11.76], [0.0, -3.84, 13.75], [0.0, 0.0, 13.75], [-1.66, -6.71, 13.75], [0.0, -5.75, 13.75], [0.0, -3.84, 15.71], [-1.66, -6.71, 15.71], [0.0, 0.0, 16.76], [0.0, -5.75, 16.76], [1.66, -4.79, 17.81], [0.0, -7.67, 17.81], [1.66, -4.79, 19.77], [0.0, 0.0, 19.77], [0.0, -7.67, 19.77], [0.0, -5.75, 19.77], [1.63, -4.78, 21.71], [-3.38, -1.96, 21.73], [-0.03, -0.04, 22.78], [-0.01, -5.8, 22.81], [0.1, -3.37, 24.06], [-1.72, -6.77, 23.94], [-0.03, -0.45, 25.78], [-2.17, -7.33, 25.7], [-0.5, -3.52, 46.57], [1.17, -6.4, 45.12], [-1.74, -4.24, 45.37], [-2.77, -2.46, 45.33], [-0.71, -6.03, 45.34], [-0.49, -3.53, 43.95], [1.17, -6.4, 43.2], [-0.49, -3.53, 41.96], [-0.08, -7.12, 41.88], [-1.07, -5.4, 41.92], [-2.41, -3.09, 41.93], [1.17, -6.4, 40.59], [-0.49, -3.53, 39.93], [1.17, -6.4, 38.62], [-1.74, -4.24, 38.62], [-2.73, -2.52, 38.62], [-0.74, -5.97, 38.62], [-0.49, -3.52, 37.3], [1.17, -6.4, 36.64], [-0.49, -3.53, 35.32], [-0.08, -7.12, 35.32], [-1.07, -5.39, 35.33], [-2.4, -3.1, 35.32], [1.17, -6.4, 34.01], [-0.49, -3.53, 33.35], [1.18, -6.41, 32.04], [-1.77, -4.24, 32.03], [-2.74, -2.51, 32.07], [-0.73, -5.96, 31.96], [-0.57, -3.41, 30.77], [1.29, -6.55, 30.06], [-0.52, -3.5, 28.89], [0.0, -7.1, 28.72], [-1.05, -5.33, 28.79], [-2.39, -3.18, 28.39], [1.11, -6.24, 27.45], [-2.99, -4.96, 46.57], [-1.33, -7.84, 45.12], [0.75, -2.81, 45.37], [-0.28, -1.03, 45.33], [1.78, -4.59, 45.34], [-2.98, -4.97, 43.95], [-1.32, -7.84, 43.2], [-2.99, -4.96, 41.96], [2.41, -5.68, 41.88], [1.42, -3.96, 41.92], [0.08, -1.65, 41.93], [-1.32, -7.84, 40.59], [-2.98, -4.97, 39.93], [-1.32, -7.84, 38.62], [0.75, -2.81, 38.62], [-0.24, -1.08, 38.62], [1.75, -4.54, 38.62], [-2.98, -4.96, 37.3], [-1.32, -7.84, 36.64], [-2.98, -4.96, 35.32], [2.41, -5.68, 35.32], [1.42, -3.95, 35.33], [0.09, -1.66, 35.32], [-1.32, -7.84, 34.01], [-2.98, -4.97, 33.35], [-1.32, -7.83, 32.01], [0.77, -2.78, 32.02], [-0.23, -1.06, 32.07], [1.75, -4.53, 31.97], [-3.01, -4.91, 30.66], [-1.23, -7.93, 30.01], [-2.94, -5.12, 28.39], [2.45, -5.71, 28.68], [1.36, -4.0, 28.9], [0.13, -1.72, 28.47], [-1.46, -7.41, 27.52]], "largest_force_eV_per_A": 0.043}, "notes_on_the_results": {"warnings": ["InGaO₃'s bare levels, and so the dipole, are those of its partly filled plane, and may be far from a real surface's. So may the line-up, where the crystals hardly bond.", "The joined cell has rearranged, moving an atom of Ga in InGaO₃ by 1.4 Å, and another search could end elsewhere."]}, "run_times": ["structure search with the learned potential PET-MAD and D3 (132 atoms): 285 s on 16 vCPUs (AMD EPYC).", "r²SCAN+rVV10 potentials and edges of a bulk crystal in our DFT code, 2 runs (6 to 10 atoms): 3 to 6 s each on 16 vCPUs (AMD EPYC).", "HSE06 band edges of a bulk crystal in our DFT code, 2 runs (6 to 10 atoms): 5 to 8 s each on 16 vCPUs (AMD EPYC, Intel Xeon).", "r²SCAN+rVV10 relaxation of a slab in our DFT code, 3 runs (60 to 132 atoms): 59 to 433 s each on 16 vCPUs (AMD EPYC).", "r²SCAN+rVV10 single point of a slab in our DFT code, 3 runs (60 to 132 atoms): 25 to 97 s each on 16 vCPUs (AMD EPYC)."]}